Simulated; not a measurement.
{"material": "Fm-3m MgO(100) on P6₃/mmc YSF(10-10)", "family": "junctions of semiconductors and insulators", "design": {"substrate": "YSF", "film": "MgO", "fit": 1}, "method": "One abrupt interface between two stoichiometric slabs in vacuum, at 0 K, with the film strained to the substrate. Indices are on the axes of each space group's standard setting. Each crystal was relaxed beforehand in r²SCAN+rVV10 in VASP. The learned potential PET-MAD ranked its faces and endings, and with D3 chose the arrangement, and but for magnetic metals and some other magnets set the film's thinning and inner displacements and each slab's far face, which DFT holds as they are. r²SCAN+rVV10 in our DFT code (PAW, 480 eV, dipole correction) relaxed up to 6 Å on each side of the interface, and the same atoms of each slab alone, for up to three pairs of endings. The values are those of the pair with the highest work of separation less the cost of its two cuts, which is the potential's less what the bare slabs gain in DFT. Band edges are those of the unstrained bulk crystals in HSE06, plus any spin–orbit shift from r²SCAN in VASP, lined up by the atoms' potentials in each slab's middle, and followed to the interface along any field there.", "check_against_measurements": {"summary": "The valence offsets were compared with published measurements on 103 pairs, whatever face was measured, and the conduction offsets on 40, many of them derived from measured gaps. They were 0.91 and 0.93 eV off (root mean square). Half of the valence offsets were within 0.38 eV, but 19 missed by over 1 eV, and the worst by 3.9 eV. Sorted afterwards, those with a face that is said to be made neutral by a partly filled plane, or with a warning of a field, did no better than predicting no change, and those with a gap of over 6 eV were about 1.2 eV off. The work and the dipole are unchecked. About a fifth of the library was added after this comparison: most of its magnets, ordered alloys and semimetals, every crystal of over 24 atoms, and those with Pr, Nd or a noble gas.", "properties": {"valence offset": {"bar": "missed, with a mean error in a change of 0.92 eV, against a bar of 0.35 and 1.76 for predicting no change", "least_change_taken_as_resolved": "0.95 eV"}, "conduction offset": {"bar": "missed, with a mean error in a change of 0.70 eV, against a bar of 0.35 and 1.42 for predicting no change", "least_change_taken_as_resolved": "0.95 eV"}}}, "known_limit": "Our DFT code often warns that a k-mesh, which is shifted off Γ, lacks the crystal's symmetry. For 107 bulk crystals with that warning, the HSE06 gaps were within 0.1 eV of VASP's. Its effect on the slabs is untested.", "warnings": ["Nothing tests how far the two crystals would react in time, or whether this interface could be grown. Other faces, endings or oxygen contents can give very different values."], "substrate": {"formula": "YSF", "space_group": "P6_3/mmc", "lattice_lengths_A": [4.027, 4.027, 16.708], "face": "(10-10)", "cells_in_the_ending": 1, "outer_planes_before_relaxing": "F, YS₂ at 1.2 Å, Y₂F₂ at 2.3 Å", "on_the_relaxed_bare_face": "each element's outermost atom lies at a depth of 0.0 Å for F, 0.5 Å for S and 0.9 Å for Y", "hse06_gap_eV": 3.53, "r2scan_rvv10_gap_without_spin_orbit_coupling_eV": 2.94, "spin_orbit_coupling_included": true, "bare_ionisation_energy_eV": 6.97, "bare_electron_affinity_eV": 3.44}, "film": {"formula": "MgO", "space_group": "Fm-3m", "lattice_lengths_A": [4.185, 4.185, 4.185], "face": "(100)", "cells_in_the_ending": 1, "outer_planes_before_relaxing": "MgO, MgO at 2.1 Å", "on_the_relaxed_bare_face": "each element's outermost atom lies at a depth of 0.0 Å for O and 0.0 Å for Mg", "note": "The lattice lengths are the unstrained crystal's, and the bare levels the strained film's.", "hse06_gap_eV": 6.69, "r2scan_rvv10_gap_without_spin_orbit_coupling_eV": 5.78, "spin_orbit_coupling_included": false, "bare_ionisation_energy_eV": 6.22, "bare_electron_affinity_eV": -0.48}, "fit": "8 cells of MgO(100) on 1 of YSF(10-10), with [001] along [1-210], in 67.3 Å² and 216 atoms; the film is strained by −0.2% and −3.8% in the plane and +1.4% along its normal", "values": {"valence_offset_eV": 0.17, "conduction_offset_eV": 3.33, "work_of_separation_J_per_m2": 0.47, "shortest_distance_across_A": 2.11, "interface_dipole_eV": -0.58, "alignment": "staggered (type II), with the lower conduction edge in YSF and the higher valence edge in MgO"}, "standard_errors": {}, "definitions": {"valence_offset_eV": "The film's valence edge less the substrate's.", "conduction_offset_eV": "The film's conduction edge less the substrate's.", "work_of_separation_J_per_m2": "The energy to part the interface into two relaxed slabs, with the film still strained.", "shortest_distance_across_A": "The shortest distance between an atom of the substrate and one of the film.", "interface_dipole_eV": "How far joining raises the film's levels against the substrate's, from where a common vacuum level puts them."}, "search": ["the learned potential PET-MAD, with D3's dispersion, relaxed 32 placings, and has a work of separation of 0.67 J/m² for this one", "YSF ends, before relaxing and in one cell of its face, in F, YS₂ at 1.2 Å, Y₂F₂ at 2.3 Å", "MgO ends, before relaxing and in one cell of its face, in MgO, MgO at 2.1 Å"], "other_endings": [], "bonding": "shortest distance across 2.11 Å (Mg–F, the film's atom first); contacts within 1.17 times their covalent radii and 0.7 Å of both atoms' shortest: Mg–F 1.5 per nm² at 2.11 Å, O–Y 1.5 per nm² at 2.36 Å, Mg–S 3.0 per nm² at 2.72–2.85 Å", "structure": {"cell_A": [[4.027, 0.0, 0.0], [0.0, 16.708, 0.0], [0.0, 0.0, 53.76]], "symbols": "F Y S S Y Y F F Y S S F Y S S F Y Y F F Y S S F Y S S F Y Y F F Y S S F Y S S F Y Y F F Y S S F Y S S F Y Y F F Y S S F Y S S F Y Y F F Y S S F Mg O Mg O Mg O Mg O Mg O Mg O Mg O Mg O Mg O Mg O Mg O Mg O Mg O Mg O Mg O Mg O Mg O Mg O Mg O Mg O Mg O Mg O Mg O Mg O Mg O Mg O Mg O Mg O Mg O Mg O Mg O Mg O Mg O Mg O Mg O Mg O Mg O Mg O Mg O Mg O Mg O Mg O Mg O Mg O Mg O Mg O Mg O Mg O Mg O Mg O Mg O Mg O Mg O Mg O Mg O Mg O Mg O Mg O Mg O Mg O Mg O Mg O Mg O Mg O Mg O Mg O Mg O Mg O Mg O Mg O Mg O Mg O", "substrate_atoms": 72, "positions_from_the_learned_potential_A": [[2.01, 4.37, 6.65], [4.02, 4.14, 7.56], [0.0, 1.47, 7.2], [0.0, 6.97, 7.51], [2.01, 0.69, 8.73], [2.02, 8.2, 8.71], [2.01, 12.56, 8.75], [2.02, 3.25, 8.91], [4.03, 12.71, 9.89], [0.0, 15.52, 9.63], [0.0, 9.87, 9.73], [0.0, 4.55, 9.72], [2.01, 4.19, 11.01], [2.01, 1.5, 11.28], [2.01, 6.93, 11.05], [2.02, 13.08, 11.1], [0.0, 16.64, 12.14], [0.0, 8.44, 12.12], [0.0, 12.2, 12.1], [4.03, 4.12, 12.08], [2.01, 12.53, 13.32], [2.01, 15.27, 13.32], [2.01, 9.8, 13.32], [2.01, 4.18, 13.32], [0.0, 4.18, 14.48], [0.0, 1.44, 14.48], [0.0, 6.91, 14.48], [0.0, 12.53, 14.48], [2.01, 0.0, 15.64], [2.01, 8.35, 15.64], [2.01, 12.53, 15.64], [2.01, 4.18, 15.64], [4.03, 12.53, 16.8], [4.03, 15.27, 16.8], [4.03, 9.8, 16.8], [4.03, 4.18, 16.8], [2.01, 4.18, 17.97], [2.01, 1.44, 17.97], [2.01, 6.91, 17.97], [2.01, 12.53, 17.97], [0.0, 0.0, 19.13], [0.0, 8.35, 19.13], [0.0, 12.53, 19.13], [0.0, 4.18, 19.13], [2.01, 12.53, 20.29], [2.01, 15.27, 20.29], [2.01, 9.8, 20.29], [2.01, 4.18, 20.29], [0.0, 4.18, 21.45], [0.0, 1.44, 21.45], [0.0, 6.91, 21.45], [0.0, 12.53, 21.45], [2.02, 0.07, 22.6], [2.01, 8.3, 22.56], [2.01, 12.48, 22.7], [2.02, 3.84, 22.7], [4.03, 12.56, 23.75], [0.0, 15.31, 23.76], [4.03, 9.87, 23.46], [0.0, 4.71, 23.71], [2.02, 4.35, 24.89], [2.01, 1.52, 25.07], [2.02, 7.17, 25.11], [2.02, 12.94, 25.05], [0.0, 16.6, 26.05], [0.0, 8.98, 25.91], [0.0, 11.61, 25.87], [4.02, 4.22, 26.07], [2.03, 12.48, 27.23], [2.02, 15.31, 27.31], [2.02, 9.79, 27.47], [0.02, 12.78, 28.05], [0.03, 12.58, 47.1], [2.04, 12.58, 47.11], [2.04, 12.58, 44.99], [0.02, 12.58, 44.97], [0.03, 12.58, 42.87], [2.04, 12.58, 42.85], [2.04, 12.59, 40.75], [2.04, 10.5, 40.75], [0.03, 12.59, 38.63], [2.04, 12.59, 38.63], [2.04, 12.59, 36.5], [2.04, 14.67, 36.5], [0.03, 12.59, 34.36], [2.04, 12.59, 34.39], [2.04, 12.59, 32.22], [0.02, 12.59, 32.23], [0.02, 12.6, 30.07], [2.04, 12.58, 29.88], [0.03, 0.05, 47.1], [2.04, 0.05, 47.11], [2.04, 0.05, 44.99], [0.02, 0.05, 44.97], [0.03, 0.05, 42.87], [2.04, 0.05, 42.85], [2.04, 0.05, 40.75], [2.04, 14.67, 40.75], [0.03, 0.05, 38.63], [2.04, 0.05, 38.63], [2.04, 0.05, 36.5], [2.04, 2.14, 36.5], [0.03, 0.05, 34.37], [2.04, 0.05, 34.41], [2.04, 0.04, 32.26], [0.02, 0.07, 32.31], [0.02, 0.06, 30.18], [2.04, 0.11, 30.21], [2.04, 14.67, 47.1], [0.03, 14.67, 47.11], [0.02, 14.67, 44.99], [2.04, 14.67, 44.97], [2.04, 14.67, 42.87], [0.03, 14.67, 42.85], [0.03, 14.67, 40.75], [0.03, 12.59, 40.75], [2.04, 14.67, 38.63], [0.03, 14.67, 38.63], [0.03, 14.67, 36.5], [0.03, 0.05, 36.5], [2.04, 14.67, 34.36], [0.03, 14.67, 34.4], [0.02, 14.67, 32.22], [2.04, 14.66, 32.29], [2.04, 14.75, 29.99], [0.02, 14.71, 30.19], [0.03, 4.23, 47.1], [2.04, 4.23, 47.11], [2.04, 4.23, 44.99], [0.02, 4.23, 44.97], [0.03, 4.23, 42.87], [2.04, 4.23, 42.85], [2.04, 4.23, 40.75], [2.04, 2.14, 40.75], [0.03, 4.23, 38.63], [2.04, 4.23, 38.63], [2.04, 4.23, 36.5], [2.04, 6.32, 36.5], [0.03, 4.23, 34.38], [2.04, 4.23, 34.41], [2.04, 4.23, 32.25], [0.02, 4.23, 32.29], [0.02, 4.23, 30.12], [2.04, 4.23, 30.14], [2.04, 2.14, 47.1], [0.03, 2.14, 47.11], [0.02, 2.14, 44.99], [2.04, 2.14, 44.97], [2.04, 2.14, 42.87], [0.03, 2.14, 42.85], [0.03, 2.14, 40.75], [0.03, 0.05, 40.75], [2.04, 2.14, 38.63], [0.03, 2.14, 38.63], [0.03, 2.14, 36.5], [0.03, 4.23, 36.5], [2.04, 2.14, 34.37], [0.03, 2.14, 34.41], [0.02, 2.14, 32.26], [2.04, 2.15, 32.3], [2.04, 2.14, 30.16], [0.03, 2.15, 30.12], [0.03, 8.41, 47.1], [2.04, 8.41, 47.11], [2.04, 8.41, 44.99], [0.02, 8.41, 44.97], [0.03, 8.41, 42.87], [2.04, 8.41, 42.85], [2.04, 8.41, 40.75], [2.04, 6.32, 40.75], [0.03, 8.41, 38.63], [2.04, 8.41, 38.63], [2.04, 8.41, 36.5], [2.04, 10.5, 36.5], [0.02, 8.41, 34.38], [2.04, 8.41, 34.41], [2.04, 8.41, 32.28], [0.02, 8.4, 32.32], [0.02, 8.4, 30.18], [2.04, 8.35, 30.24], [2.04, 6.32, 47.1], [0.03, 6.32, 47.11], [0.02, 6.32, 44.99], [2.04, 6.32, 44.97], [2.04, 6.32, 42.87], [0.03, 6.32, 42.85], [0.03, 6.32, 40.75], [0.03, 4.23, 40.75], [2.04, 6.32, 38.63], [0.03, 6.32, 38.63], [0.03, 6.32, 36.5], [0.03, 8.41, 36.5], [2.04, 6.32, 34.38], [0.03, 6.32, 34.41], [0.02, 6.31, 32.26], [2.04, 6.3, 32.31], [2.04, 6.31, 30.17], [0.03, 6.31, 30.15], [2.04, 10.49, 47.1], [0.03, 10.49, 47.11], [0.02, 10.5, 44.99], [2.04, 10.49, 44.97], [2.04, 10.5, 42.87], [0.03, 10.5, 42.85], [0.03, 10.5, 40.75], [0.03, 8.41, 40.75], [2.04, 10.5, 38.63], [0.03, 10.5, 38.63], [0.03, 10.5, 36.5], [0.03, 12.59, 36.5], [2.04, 10.51, 34.36], [0.03, 10.5, 34.4], [0.02, 10.5, 32.23], [2.04, 10.52, 32.28], [2.04, 10.42, 30.06], [0.02, 10.47, 30.2]], "relaxed_positions_A": [[2.01, 4.37, 6.65], [4.02, 4.14, 7.56], [0.0, 1.47, 7.2], [0.0, 6.97, 7.51], [2.01, 0.69, 8.73], [2.02, 8.2, 8.71], [2.01, 12.56, 8.75], [2.02, 3.25, 8.91], [4.03, 12.71, 9.89], [0.0, 15.52, 9.63], [0.0, 9.87, 9.73], [0.0, 4.55, 9.72], [2.01, 4.19, 11.01], [2.01, 1.5, 11.28], [2.01, 6.93, 11.05], [2.02, 13.08, 11.1], [0.0, 16.64, 12.14], [0.0, 8.44, 12.12], [0.0, 12.2, 12.1], [4.03, 4.12, 12.08], [2.01, 12.53, 13.32], [2.01, 15.27, 13.32], [2.01, 9.8, 13.32], [2.01, 4.18, 13.32], [0.0, 4.18, 14.48], [0.0, 1.44, 14.48], [0.0, 6.91, 14.48], [0.0, 12.53, 14.48], [2.01, 0.0, 15.64], [2.01, 8.35, 15.64], [2.01, 12.53, 15.64], [2.01, 4.18, 15.64], [4.03, 12.53, 16.8], [4.03, 15.27, 16.8], [4.03, 9.8, 16.8], [4.03, 4.18, 16.8], [2.01, 4.18, 17.97], [2.01, 1.44, 17.97], [2.01, 6.91, 17.97], [2.01, 12.53, 17.97], [0.0, 0.0, 19.13], [0.0, 8.35, 19.13], [0.0, 12.53, 19.13], [0.0, 4.18, 19.13], [2.01, 12.53, 20.29], [2.01, 15.27, 20.29], [2.01, 9.8, 20.29], [2.01, 4.18, 20.29], [0.0, 4.18, 21.45], [0.0, 1.44, 21.45], [0.0, 6.91, 21.45], [0.0, 12.53, 21.45], [2.01, 0.08, 22.64], [2.01, 8.29, 22.6], [2.01, 12.52, 22.69], [2.01, 3.87, 22.67], [4.02, 12.55, 23.79], [0.0, 15.3, 23.74], [4.03, 9.88, 23.4], [-0.0, 4.7, 23.67], [2.01, 4.37, 24.88], [2.02, 1.53, 25.03], [2.01, 7.17, 25.08], [2.0, 12.88, 25.07], [0.01, 16.59, 26.05], [-0.0, 9.05, 25.92], [-0.02, 11.51, 25.84], [4.03, 4.22, 26.01], [2.04, 12.45, 27.32], [2.03, 15.32, 27.22], [2.01, 9.74, 27.47], [0.03, 12.85, 27.97], [0.02, 12.59, 47.14], [2.04, 12.59, 47.16], [2.04, 12.6, 45.03], [0.02, 12.59, 45.01], [0.02, 12.6, 42.91], [2.04, 12.6, 42.89], [2.04, 12.6, 40.79], [2.04, 10.51, 40.79], [0.02, 12.6, 38.67], [2.04, 12.6, 38.67], [2.04, 12.6, 36.55], [2.04, 14.69, 36.55], [0.02, 12.6, 34.42], [2.04, 12.6, 34.41], [2.04, 12.6, 32.33], [0.02, 12.6, 32.21], [0.02, 12.61, 30.06], [2.04, 12.58, 29.68], [0.02, 0.06, 47.14], [2.04, 0.06, 47.16], [2.04, 0.06, 45.03], [0.02, 0.06, 45.01], [0.02, 0.06, 42.91], [2.04, 0.06, 42.89], [2.04, 0.07, 40.79], [2.04, 14.69, 40.79], [0.02, 0.07, 38.67], [2.04, 0.07, 38.67], [2.04, 0.07, 36.55], [2.04, 2.15, 36.55], [0.02, 0.06, 34.42], [2.04, 0.06, 34.42], [2.04, 0.06, 32.29], [0.02, 0.07, 32.31], [0.02, 0.08, 30.21], [2.04, 0.11, 30.19], [2.04, 14.68, 47.14], [0.02, 14.68, 47.16], [0.02, 14.68, 45.03], [2.04, 14.68, 45.01], [2.04, 14.68, 42.91], [0.02, 14.68, 42.89], [0.02, 14.69, 40.79], [0.02, 12.6, 40.79], [2.04, 14.69, 38.67], [0.02, 14.69, 38.67], [0.02, 14.69, 36.55], [0.02, 0.07, 36.55], [2.04, 14.69, 34.41], [0.02, 14.68, 34.41], [0.02, 14.68, 32.24], [2.04, 14.66, 32.26], [2.04, 14.78, 30.02], [0.02, 14.71, 30.18], [0.02, 4.24, 47.14], [2.04, 4.24, 47.16], [2.04, 4.24, 45.03], [0.02, 4.24, 45.01], [0.02, 4.24, 42.91], [2.04, 4.24, 42.89], [2.04, 4.24, 40.79], [2.04, 2.15, 40.79], [0.02, 4.24, 38.67], [2.04, 4.24, 38.67], [2.04, 4.24, 36.55], [2.04, 6.33, 36.55], [0.02, 4.24, 34.42], [2.04, 4.24, 34.42], [2.04, 4.24, 32.29], [0.02, 4.24, 32.29], [0.02, 4.25, 30.16], [2.04, 4.24, 30.13], [2.04, 2.15, 47.14], [0.02, 2.15, 47.16], [0.02, 2.15, 45.03], [2.04, 2.15, 45.01], [2.04, 2.15, 42.91], [0.02, 2.15, 42.89], [0.02, 2.15, 40.79], [0.02, 0.07, 40.79], [2.04, 2.15, 38.67], [0.02, 2.15, 38.67], [0.02, 2.15, 36.55], [0.02, 4.24, 36.55], [2.04, 2.16, 34.42], [0.02, 2.15, 34.42], [0.02, 2.16, 32.3], [2.04, 2.16, 32.3], [2.04, 2.17, 30.19], [0.02, 2.16, 30.11], [0.02, 8.42, 47.14], [2.04, 8.42, 47.16], [2.04, 8.42, 45.03], [0.02, 8.42, 45.01], [0.02, 8.42, 42.91], [2.04, 8.42, 42.89], [2.04, 8.42, 40.79], [2.04, 6.33, 40.79], [0.02, 8.42, 38.67], [2.04, 8.42, 38.67], [2.04, 8.42, 36.55], [2.04, 10.51, 36.55], [0.02, 8.42, 34.42], [2.04, 8.43, 34.42], [2.04, 8.42, 32.3], [0.02, 8.42, 32.32], [0.02, 8.41, 30.2], [2.04, 8.38, 30.24], [2.04, 6.33, 47.14], [0.02, 6.33, 47.16], [0.02, 6.33, 45.03], [2.04, 6.33, 45.01], [2.04, 6.33, 42.91], [0.02, 6.33, 42.89], [0.02, 6.33, 40.79], [0.02, 4.24, 40.79], [2.04, 6.33, 38.67], [0.02, 6.33, 38.67], [0.02, 6.33, 36.55], [0.02, 8.42, 36.55], [2.04, 6.33, 34.42], [0.02, 6.33, 34.43], [0.02, 6.33, 32.3], [2.04, 6.32, 32.31], [2.04, 6.33, 30.19], [0.02, 6.33, 30.14], [2.04, 10.51, 47.14], [0.02, 10.51, 47.16], [0.02, 10.51, 45.03], [2.04, 10.51, 45.01], [2.04, 10.51, 42.91], [0.02, 10.51, 42.89], [0.02, 10.51, 40.79], [0.02, 8.42, 40.79], [2.04, 10.51, 38.67], [0.02, 10.51, 38.67], [0.02, 10.51, 36.55], [0.02, 12.6, 36.55], [2.04, 10.51, 34.41], [0.02, 10.52, 34.41], [0.02, 10.52, 32.25], [2.04, 10.55, 32.27], [2.04, 10.42, 30.1], [0.02, 10.5, 30.18]], "largest_force_eV_per_A": 0.028}, "run_times": ["structure search with the learned potential PET-MAD and D3 (216 atoms): 463 s on 16 vCPUs (AMD EPYC).", "r²SCAN+rVV10 potentials and edges of a bulk crystal in our DFT code, 2 runs (2 to 12 atoms): 6 to 7 s each on 16 vCPUs (AMD EPYC, Intel Xeon).", "HSE06 band edges of a bulk crystal in our DFT code, 2 runs (2 to 12 atoms): 4 to 9 s each on 16 vCPUs (AMD EPYC).", "r²SCAN+rVV10 relaxation of a slab in our DFT code, 3 runs (72 to 216 atoms): 47 to 1,513 s each on 16 vCPUs (AMD EPYC, Intel Xeon).", "r²SCAN+rVV10 single point of a slab in our DFT code, 3 runs (72 to 216 atoms): 98 to 364 s each on 16 vCPUs (Intel Xeon)."]}